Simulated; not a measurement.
{"series": "The Σ15 (5-12)[11-2] symmetric tilt boundary in fluorite crystals", "what_changes": "the crystal", "about": "These values are gathered from the members' own records, and the series may have further members that aren't given here. A pair of members is compared in the methods that have both. The methods disagree on it if two put it in opposite orders, each by more than any stated margin, and it's otherwise too close to tell if one is within that margin. Signs are counted likewise. A percentage is null where the mean size is within the margin. Agreement between methods doesn't show that they're right.", "quantities": [{"quantity": "the boundary's energy, in J/m²", "methods_and_checks": ["DFT at 0 K in the DFT code, on the lowest form that a search with potentials found, but for any that was set aside. r²SCAN relaxed it, and PBEsol and RPBE are single points, scaled to their own bulk volumes. The boundary has the crystal's own composition. The parted faces keep the boundary's repeat, with no larger reconstruction, and may keep part of the boundary. A larger repeat or a further search may find a weaker cut. Our energies of conducting compounds' boundaries have no lab check, as we found no usable measurement."], "members": [{"member": "CoSi2", "note": "So one of another composition may be lower. Few or none of the search's random starts led straight to this form, so a lower one may well exist.", "r²SCAN": 1.433, "PBEsol": 1.346, "RPBE": 1.176}, {"member": "NiSi2", "r²SCAN": 1.044, "PBEsol": 0.989, "RPBE": 0.875}], "agreement": {"margin": 0.02, "all methods": {"on_each_member's_sign": {"agree": 2, "disagree": 0}, "on_each_pair's_order": {"agree": 1, "disagree": 0}}, "PBEsol against r²SCAN": {"on_each_member's_sign": {"agree": 2, "disagree": 0}, "on_each_pair's_order": {"agree": 1, "disagree": 0}, "mean_difference": -0.071, "mean_absolute_difference_as_percent_of_the_mean_size": 5.7, "mean_absolute_difference_in_changes_between_members_as_percent_of_their_mean_size": 8.2}, "RPBE against r²SCAN": {"on_each_member's_sign": {"agree": 2, "disagree": 0}, "on_each_pair's_order": {"agree": 1, "disagree": 0}, "mean_difference": -0.213, "mean_absolute_difference_as_percent_of_the_mean_size": 17.2, "mean_absolute_difference_in_changes_between_members_as_percent_of_their_mean_size": 22.6}}}, {"quantity": "the work of separation, in J/m²", "methods_and_checks": ["DFT at 0 K in the DFT code, on the lowest form that a search with potentials found, but for any that was set aside. r²SCAN relaxed it, and PBEsol and RPBE are single points, scaled to their own bulk volumes. The boundary has the crystal's own composition. The parted faces keep the boundary's repeat, with no larger reconstruction, and may keep part of the boundary. A larger repeat or a further search may find a weaker cut. Our energies of conducting compounds' boundaries have no lab check, as we found no usable measurement."], "members": [{"member": "CoSi2", "note": "So one of another composition may be lower. Few or none of the search's random starts led straight to this form, so a lower one may well exist.", "r²SCAN": 2.82, "PBEsol": 2.98, "RPBE": 2.23}, {"member": "NiSi2", "r²SCAN": 2.07, "PBEsol": 2.3, "RPBE": 1.56}], "agreement": {"margin": 0.04, "all methods": {"on_each_member's_sign": {"agree": 2, "disagree": 0}, "on_each_pair's_order": {"agree": 1, "disagree": 0}}, "PBEsol against r²SCAN": {"on_each_member's_sign": {"agree": 2, "disagree": 0}, "on_each_pair's_order": {"agree": 1, "disagree": 0}, "mean_difference": 0.195, "mean_absolute_difference_as_percent_of_the_mean_size": 8.0, "mean_absolute_difference_in_changes_between_members_as_percent_of_their_mean_size": 9.3}, "RPBE against r²SCAN": {"on_each_member's_sign": {"agree": 2, "disagree": 0}, "on_each_pair's_order": {"agree": 1, "disagree": 0}, "mean_difference": -0.55, "mean_absolute_difference_as_percent_of_the_mean_size": 22.5, "mean_absolute_difference_in_changes_between_members_as_percent_of_their_mean_size": 10.7}}}, {"quantity": "the excess volume, in Å³/Å²", "methods_and_checks": ["DFT at 0 K in the DFT code, on the lowest form that a search with potentials found, but for any that was set aside. r²SCAN relaxed it, and PBEsol and RPBE are single points, scaled to their own bulk volumes. The boundary has the crystal's own composition. The parted faces keep the boundary's repeat, with no larger reconstruction, and may keep part of the boundary. A larger repeat or a further search may find a weaker cut. Our energies of conducting compounds' boundaries have no lab check, as we found no usable measurement."], "members": [{"member": "CoSi2", "note": "So one of another composition may be lower. Few or none of the search's random starts led straight to this form, so a lower one may well exist.", "r²SCAN": 0.24}, {"member": "NiSi2", "r²SCAN": 0.33}]}]}